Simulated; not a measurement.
{"series": "Wet etching by OH⁻, with 4 further water molecules: Si–NHSiH₃, with OH or F on the centre", "what_changes": "the number of F groups on the centre", "about": "These values are gathered from the members' own records, and the series may have further members that aren't given here. A pair of members is compared in the methods that have both. The methods disagree on it if two put it in opposite orders, each by more than any stated margin, and it's otherwise too close to tell if one is within that margin. Signs are counted likewise. A percentage is null where the mean size is within the margin. Agreement between methods doesn't show that they're right.", "quantities": [{"quantity": "the free-energy barrier at 25 °C, in kJ/mol, as the largest rise from the separate reactants, their complex or an intermediate", "methods_and_checks": ["Each cluster is a free molecule, whose name gives the bond that breaks after a dash, or as atoms 1 and 2 of its SMILES, and one step's rate isn't a film's etch rate. The functionals' values are def2-TZVPD single points by PySCF 2.15.1, in SMD water unless another continuum is named, on B3LYP-D4's structures, which a learned potential proposed, and with B3LYP-D4's vibrations. Any CCSD(T) is Psi4 1.11's DLPNO, with MP2's correction to the basis limit and ωB97M-V's solvation. The separate reactants are the cluster alone, and the etchant with its waters, each at 1 mol/L but for water, which is pure. Every method's barrier is along the path whose top is the lowest found by ωB97M-V, though it may start from a minimum beside that path, and every method's highest free energy is on that same path, which needn't be the lowest by the other methods. These calculations missed their check against measurements. ωB97M-V's barriers are 13 kJ/mol (17%) off on average for molecules in water, and order 49 of 53 clearly different pairs rightly, but its differences are about as far off as the measured ones are large. Against films' etch rates it's 27 kJ/mol (30%) off for Si, Ge and their compounds, and 44 (54%) too low for metals' oxides. It orders only 24 of 35 clear pairs of films rightly, and wrongly makes nitride faster than silica in dilute HF, and Ge slower than Si in H₂O₂.", "Water's own path also runs in such a bath, so a barrier above water's doesn't mean that this etchant slows the step."], "members": [{"member": "Si(OH)₃–NHSiH₃", "note": "Associative.", "ωB97M-V": 61.5, "PBE0-D3(BJ)": 64.4, "r²SCAN-D4": 59.4, "LC-ωPBE-D3(BJ)": 61.5, "ωB97M-V in C-PCM": 61.0}, {"member": "SiF₃–NHSiH₃", "note": "Associative. Its record lists a doubt.", "ωB97M-V": 59.9, "PBE0-D3(BJ)": 50.1, "r²SCAN-D4": 45.5, "LC-ωPBE-D3(BJ)": 54.5, "CCSD(T)": 59.3, "ωB97M-V in C-PCM": 58.3}], "agreement": {"margin": 4.0, "all methods": {"on_each_member's_sign": {"agree": 2, "disagree": 0}, "on_each_pair's_order": {"agree": 0, "disagree": 0, "too_close_to_tell": 1}}, "PBE0-D3(BJ) against ωB97M-V": {"on_each_member's_sign": {"agree": 2, "disagree": 0}, "on_each_pair's_order": {"agree": 0, "disagree": 0, "too_close_to_tell": 1}, "mean_difference": -3.45, "mean_absolute_difference_as_percent_of_the_mean_size": 10.5, "mean_absolute_difference_in_changes_between_members_as_percent_of_their_mean_size": null}, "r²SCAN-D4 against ωB97M-V": {"on_each_member's_sign": {"agree": 2, "disagree": 0}, "on_each_pair's_order": {"agree": 0, "disagree": 0, "too_close_to_tell": 1}, "mean_difference": -8.25, "mean_absolute_difference_as_percent_of_the_mean_size": 13.6, "mean_absolute_difference_in_changes_between_members_as_percent_of_their_mean_size": null}, "LC-ωPBE-D3(BJ) against ωB97M-V": {"on_each_member's_sign": {"agree": 2, "disagree": 0}, "on_each_pair's_order": {"agree": 0, "disagree": 0, "too_close_to_tell": 1}, "mean_difference": -2.7, "mean_absolute_difference_as_percent_of_the_mean_size": 4.4, "mean_absolute_difference_in_changes_between_members_as_percent_of_their_mean_size": null}, "ωB97M-V in C-PCM against ωB97M-V": {"on_each_member's_sign": {"agree": 2, "disagree": 0}, "on_each_pair's_order": {"agree": 0, "disagree": 0, "too_close_to_tell": 1}, "mean_difference": -1.05, "mean_absolute_difference_as_percent_of_the_mean_size": 1.7, "mean_absolute_difference_in_changes_between_members_as_percent_of_their_mean_size": null}}}, {"quantity": "the path's highest free energy above the separate reactants at 25 °C, in kJ/mol", "methods_and_checks": ["Each cluster is a free molecule, whose name gives the bond that breaks after a dash, or as atoms 1 and 2 of its SMILES, and one step's rate isn't a film's etch rate. The functionals' values are def2-TZVPD single points by PySCF 2.15.1, in SMD water unless another continuum is named, on B3LYP-D4's structures, which a learned potential proposed, and with B3LYP-D4's vibrations. Any CCSD(T) is Psi4 1.11's DLPNO, with MP2's correction to the basis limit and ωB97M-V's solvation. The separate reactants are the cluster alone, and the etchant with its waters, each at 1 mol/L but for water, which is pure. Every method's barrier is along the path whose top is the lowest found by ωB97M-V, though it may start from a minimum beside that path, and every method's highest free energy is on that same path, which needn't be the lowest by the other methods. These calculations missed their check against measurements. ωB97M-V's barriers are 13 kJ/mol (17%) off on average for molecules in water, and order 49 of 53 clearly different pairs rightly, but its differences are about as far off as the measured ones are large. Against films' etch rates it's 27 kJ/mol (30%) off for Si, Ge and their compounds, and 44 (54%) too low for metals' oxides. It orders only 24 of 35 clear pairs of films rightly, and wrongly makes nitride faster than silica in dilute HF, and Ge slower than Si in H₂O₂.", "Water's own path also runs in such a bath, so a barrier above water's doesn't mean that this etchant slows the step."], "members": [{"member": "Si(OH)₃–NHSiH₃", "ωB97M-V": 49.3, "PBE0-D3(BJ)": 46.6, "r²SCAN-D4": 41.7, "LC-ωPBE-D3(BJ)": 51.7, "ωB97M-V in C-PCM": 44.0}, {"member": "SiF₃–NHSiH₃", "ωB97M-V": 30.9, "PBE0-D3(BJ)": 29.7, "r²SCAN-D4": 25.6, "LC-ωPBE-D3(BJ)": 35.4, "CCSD(T)": 35.2, "ωB97M-V in C-PCM": 23.2}], "agreement": {"margin": 4.0, "all methods": {"on_each_member's_sign": {"agree": 2, "disagree": 0}, "on_each_pair's_order": {"agree": 1, "disagree": 0}}, "PBE0-D3(BJ) against ωB97M-V": {"on_each_member's_sign": {"agree": 2, "disagree": 0}, "on_each_pair's_order": {"agree": 1, "disagree": 0}, "mean_difference": -1.95, "mean_absolute_difference_as_percent_of_the_mean_size": 4.9, "mean_absolute_difference_in_changes_between_members_as_percent_of_their_mean_size": 8.2}, "r²SCAN-D4 against ωB97M-V": {"on_each_member's_sign": {"agree": 2, "disagree": 0}, "on_each_pair's_order": {"agree": 1, "disagree": 0}, "mean_difference": -6.45, "mean_absolute_difference_as_percent_of_the_mean_size": 16.1, "mean_absolute_difference_in_changes_between_members_as_percent_of_their_mean_size": 12.5}, "LC-ωPBE-D3(BJ) against ωB97M-V": {"on_each_member's_sign": {"agree": 2, "disagree": 0}, "on_each_pair's_order": {"agree": 1, "disagree": 0}, "mean_difference": 3.45, "mean_absolute_difference_as_percent_of_the_mean_size": 8.6, "mean_absolute_difference_in_changes_between_members_as_percent_of_their_mean_size": 11.4}, "ωB97M-V in C-PCM against ωB97M-V": {"on_each_member's_sign": {"agree": 2, "disagree": 0}, "on_each_pair's_order": {"agree": 1, "disagree": 0}, "mean_difference": -6.5, "mean_absolute_difference_as_percent_of_the_mean_size": 16.2, "mean_absolute_difference_in_changes_between_members_as_percent_of_their_mean_size": 13.0}}}]}